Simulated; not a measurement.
{"title": "Electromigration barriers: the Si vacancy in RhSi", "crystal": {"formula": "RhSi", "structure": "MnP type", "space group": "Pnma (62)", "r²SCAN conventional cell's edges in Å, and its angles": [5.544, 3.09, 6.379, 90.0, 90.0, 90.0]}, "method": "Plane-wave PAW DFT in our DFT code, in a periodic cell of 96 sites, at the perfect crystal's lattice at 0 K, with no spin–orbit coupling or zero-point energy. The learned potential PET-MAD proposed the starting structures, and gives none of the values. Structures and vibrations are r²SCAN's, without spin, with 0.25 eV of Gaussian smearing and k-points about 0.22 Å⁻¹ apart. Energies are single points on an interpolated mesh that is three times as fine, extrapolated from 0.15 eV of smearing to none, each with a search for lower electronic and magnetic states at 0.34 Å⁻¹. PBEsol and RPBE take those structures, scaled to their own volumes of the crystal. The smooth cutoff's middle is 450 eV in r²SCAN and 360 eV in the others. Each energy is corrected to zero pressure, by r²SCAN's stress and bulk modulus.", "lab_check": "This method missed its lab check. The main method differed from the measured values of 12 energies of vacancies' formation and migration by 12% on average; 5 elements' activation energies of self-diffusion by 3% on average; 5 elements' diffusion coefficients at high temperatures by a factor of 6.9 on average (all too low); 7 tracers' activation energies in compounds by 27% on average (5 too high); and 4 tracers' diffusion coefficients in compounds by a factor of 110 on average (all too low). Those are in Al, Co, Cu, Mo, MoSi2, Ni2Si, Ni3Al, NiAl, TiAl and W, and we found no firm value for Ru, Rh or Ir. Only the compounds' tracers were outside our limits. Compounds were taken as exactly stoichiometric, though a slight excess of one element can move their energies by more than these misses.", "our_tests": "In r²SCAN, in five or six crystals of high symmetry, cells of over twice the size moved 24 single defects' formation energies by 2% on average (0.13 eV at most), and 10 vacancies' barriers by 2% (0.08 eV). One of those cells' 9 searches for an interstitial missed its lowest form, by 0.2 eV. Denser k-points moved such energies by under 1% on average, and prefactors by up to threefold. A second search, on another potential, repeated 20 of 20 defects' barriers, and VASP's single points differed on 13 by under 1% on average (0.04 eV at most). A search can still miss a lower form or route. ", "about": "As this defect travels it carries 1 Si atom the other way. A migration barrier is the highest saddle of the lowest route found on which the defect advances without end, over the lowest form that has the same atoms, which needn't lie on that route. How much it carries depends on its number too, so the activation energy adds its formation energy, with atoms taken from or given to the bulk. That is an effective energy at 300 °C, with the chemical potentials that the bulk's single defects set at the exact composition. Rates are from classical harmonic transition-state theory, with the forms in equilibrium with each other, and are poor for barriers under about 0.15 eV. All methods use r²SCAN's vibrations of all the free atoms, in which any mode under 1.0 THz counts as that, but for a saddle's unstable one. Diffusion is that of a walk on the listed hops. A hop with no prefactor of its own takes that of r²SCAN's limiting one, and a form with no vibrations of its own takes the entropy of r²SCAN's lowest. The walk's count of parallel paths can be threefold off. The temperatures stand for a working chip, an accelerated test and the hottest step in making its wiring, at zero pressure. The current's force isn't calculated here. Lengths are in Å, volumes in Å³, charges in e and moments in μB. Bader charges are rough, and are left out where the program found their basins unstable.", "search": {"about": "The potential tried hops of near atoms of either element into an empty site, and of two in a chain where one alone fell back. The defect had to stay within about 5 Å across, with at most three further misplaced atoms or empty sites. It sought no saddle over 7 eV. r²SCAN screened the likely hops by single points, and refined the lowest routes by climbing-image elastic bands.", "on the potential": {"forms": 26, "elastic bands": 49}, "in r²SCAN": {"single points": 5, "relaxations": 2, "elastic bands": 3}}, "effective formation energy of its lowest form, eV": {"r²SCAN": 2.16, "PBEsol": 2.22, "RPBE": 1.96, "spread": "0.26 eV, or 12% of their mean size"}, "supercell": [[0.0, -9.2694, 6.3786], [0.0, 9.2694, 6.3786], [-11.0889, 0.0, -6.3786]], "perfect crystal, in r²SCAN": {"Si": {"mean Bader charge": 0.81, "mean Bader volume": 10.78}, "Rh": {"mean Bader charge": -0.81, "mean Bader volume": 16.6}}, "forms, with energies over each method's lowest": [{"form": 1, "energy, eV": {"r²SCAN": 0.0, "PBEsol": 0.0, "RPBE": 0.0}, "in r²SCAN": {"parts": [{"part": "Si vacancy", "neighbours": {"Rh": "2 at 2.44, 1 at 2.47, 1 at 2.56, 2 at 2.58", "Si": "2 at 2.56"}, "neighbours in the perfect cell": {"Rh": "3 at 2.41, 1 at 2.47, 2 at 2.51", "Si": "2 at 2.66"}, "neighbours' mean Bader charges": {"Rh": -0.8, "Si": 0.79}}], "structure": {"elements, in order": "Si47Rh48", "positions": [[-3.7785, -0.7558, 0.3804], [-4.5211, -2.3174, 3.5461], [-1.0311, -0.7906, 2.8298], [-1.7684, 6.952, 6.0079], [-3.7539, -0.8753, 6.6912], [-4.5183, 6.9521, 3.5854], [-1.0332, -0.799, 9.2143], [-1.7573, 0.6701, 6.0108], [-3.7871, 2.3652, 0.3637], [-4.5036, 0.7464, 3.5604], [-1.0201, 2.3448, 2.8222], [-1.7433, 0.8042, -0.3502], [-3.7871, 2.2696, 6.7424], [-4.5211, -8.488, 3.5493], [-1.0202, 2.2899, 9.2007], [-1.7433, 3.8303, 6.0286], [-3.7541, -3.7594, 6.6913], [-4.5212, 3.8533, 3.5493], [-1.0331, -3.8358, 9.2144], [-1.7573, -5.3051, 6.011], [-3.7783, 5.3905, 6.7591], [-4.5034, -5.3809, 3.5607], [-1.031, -3.8441, 2.8299], [-7.2977, 3.8668, -0.3604], [-9.3561, -3.849, 0.3421], [-10.07, 3.8629, -2.8275], [-6.5624, -3.8611, 2.824], [-7.3175, -2.3173, 6.0278], [-9.3563, -0.7858, 0.3423], [-10.0636, -2.3174, 3.5359], [-6.5624, -0.7737, 2.8238], [-7.2915, 0.7698, -0.3627], [-9.3391, -6.9416, 0.365], [-10.0552, 0.777, -2.835], [-6.5571, -6.9581, 2.8208], [-7.2977, 0.7679, 6.0182], [-9.3391, 2.3069, 0.365], [-10.0701, 0.7718, 3.5511], [-6.5571, 2.3234, 2.8208], [-7.2913, -5.4045, -0.3627], [-9.3477, 5.4089, 0.3677], [-10.0552, 3.8576, 3.5434], [-6.5622, 5.412, 2.8365], [-7.2809, -2.3174, -0.3637], [-9.3478, -0.774, 6.7462], [-10.1045, -2.3175, -2.789], [-6.5623, 8.4922, 2.8365], [-2.7562, -2.3173, 1.8984], [-2.8317, -0.7967, 4.4469], [-5.5148, -2.3174, 1.2866], [-0.0119, -0.6831, 5.0373], [-2.7989, -2.3175, 8.3535], [-2.7864, 8.5531, 4.5091], [-5.5497, -2.3173, 7.6822], [-0.0187, -0.7679, 11.4586], [-2.7542, 0.831, 1.8878], [-2.7864, 2.2919, 4.4877], [-5.5253, 0.7823, 1.299], [-0.018, 2.3122, 5.0838], [-2.7531, 0.6899, 8.2659], [-2.7865, -6.9267, 4.4877], [-5.5202, 0.7446, 7.669], [-0.0181, -6.9469, 5.0838], [-2.753, 3.9447, 1.8874], [-2.7864, 5.3508, 4.5092], [-5.5203, 3.8902, 1.2905], [-0.0187, 5.4025, 5.0801], [-2.7542, 3.8038, 8.2665], [-2.8315, -3.8381, 4.4472], [-5.5252, -5.4169, 1.2991], [-0.012, -3.952, 5.0372], [-8.3013, -5.3904, 1.8922], [-8.3382, -3.8624, 4.4801], [-11.0736, -5.366, 1.2818], [-5.5802, -3.851, 5.0894], [-8.2789, -2.3174, 1.8911], [-8.3382, -0.7722, 4.4801], [-11.0552, -2.3175, 1.3354], [-5.5803, -0.7835, 5.0892], [-8.2968, -8.4941, 1.8954], [-8.3281, 2.3151, -1.9003], [-11.0738, 0.7873, -5.082], [-5.5566, 2.3363, -1.2921], [-8.3014, 0.7557, 1.8922], [-8.3282, 2.3196, 4.4782], [-11.0738, 0.7312, 1.2818], [-5.5565, 2.2984, 5.0866], [-8.2968, 3.8595, 1.8953], [-8.316, -3.8552, -1.8944], [-11.0738, 3.8474, 1.2966], [-5.5468, 5.3911, 5.0954], [-8.3203, 6.9523, 1.9073], [-8.316, -0.7796, -1.8943], [-11.085, 6.9522, 1.2824], [-5.5468, -0.7564, -1.2833]]}}}, {"form": 2, "energy, eV": {"r²SCAN": 0.68, "PBEsol": 0.76, "RPBE": 0.67}, "in r²SCAN": {"parts": ["Si vacancy"], "other atoms far off any site, with that distance": [["Si", 1.67]]}}], "hops, with energies likewise": [{"hop": 1, "from form": 1, "to form": 2, "moves": ["Si goes 1.58 Å, from Si's site to off the sites"], "saddle, eV": {"r²SCAN": 0.89, "PBEsol": 0.92, "RPBE": 0.83}, "r²SCAN Vineyard prefactor from form 1, THz": 4.8}, {"hop": 2, "from form": 1, "to form": 1, "moves": ["Si goes 2.46 Å, from Si's site to Si's site"], "saddle, eV": {"r²SCAN": 1.2, "PBEsol": 1.19, "RPBE": 1.1}}, {"hop": 3, "from form": 1, "to form": 1, "moves": ["Si goes 3.6 Å, from Si's site to Si's site"], "saddle, eV": {"r²SCAN": 1.67, "PBEsol": 1.75, "RPBE": 1.57}, "r²SCAN Vineyard prefactor from form 1, THz": 3.5}], "directions": {"along a": {"the hops in one period of r²SCAN's route, each in some orientation and sense": [3, 2, 3, 2], "limiting hop": {"r²SCAN": 3, "PBEsol": 3, "RPBE": 3}, "migration barrier, eV": {"r²SCAN": 1.67, "PBEsol": 1.75, "RPBE": 1.57, "spread": "0.18 eV, or 11% of their mean size"}, "activation energy, with its formation, eV": {"r²SCAN": 3.83, "PBEsol": 3.97, "RPBE": 3.53, "spread": "0.44 eV, or 12% of their mean size"}, "r²SCAN migration volume": 4.5, "rates": {"r²SCAN unstable mode, i THz": 2.4, "r²SCAN Vineyard prefactor from form 1, in the fixed cell, THz": 3.5, "prefactor with thermal expansion, as used, THz": 24.0, "log10 of the passages over one such saddle each way, per second, over the number of defects in the lowest form": {"100 °C": {"r²SCAN": -9.2, "PBEsol": -10.3, "RPBE": -7.8, "spread": 2.5}, "300 °C": {"r²SCAN": -1.3, "PBEsol": -2.0, "RPBE": -0.4, "spread": 1.6}, "400 °C": {"r²SCAN": 0.9, "PBEsol": 0.3, "RPBE": 1.6, "spread": 1.3}}}, "log10 of the defect's own diffusion coefficient at 300 °C, in cm²/s": {"r²SCAN": -16.1, "PBEsol": -16.8, "RPBE": -15.2}, "limiting saddle, in r²SCAN": {"moving atoms": [{"element": "Si", "off the straight line": 0.66, "neighbours": {"Rh": "1 at 2.23, 1 at 2.31, 1 at 2.35, 1 at 2.44, 1 at 2.53", "Si": "1 at 2.40, 1 at 2.53"}, "Bader charge": 1.06, "Bader volume": 10.6}], "structure": {"elements, in order": "Si47Rh48", "positions": [[-3.8072, -0.7693, 0.3473], [-4.5212, -2.3182, 3.549], [-1.0242, -0.8086, 2.8882], [-1.736, 6.9861, 6.0353], [-3.7955, -0.8504, 6.7424], [-4.5039, 6.9661, 3.557], [-1.336, -0.9515, 7.339], [-1.7761, 0.8796, 5.8572], [-3.7939, 2.3142, 0.3569], [-4.4919, 0.7349, 3.5721], [-1.0243, 2.3272, 2.8417], [-1.7229, 0.7472, -0.344], [-3.8128, 2.3314, 6.7268], [-4.4962, -8.508, 3.5333], [-1.0241, 2.2971, 9.2186], [-1.7366, 3.9142, 6.0412], [-3.7818, -3.8492, 6.6744], [-4.5485, 3.8891, 3.5384], [-1.0373, -3.9049, 9.2478], [-1.7623, -5.3636, 6.0107], [-3.7915, 5.4208, 6.7592], [-4.506, -5.4068, 3.5648], [-1.0433, -3.8448, 2.872], [-7.2927, 3.8803, -0.3744], [-9.3007, -3.9457, 0.3151], [-10.0503, 3.9041, -2.8359], [-6.5594, -3.8712, 2.8279], [-7.3094, -2.3099, 6.0347], [-9.3528, -0.7955, 0.4232], [-10.105, -2.2358, 3.5102], [-6.5751, -0.7782, 2.8233], [-7.3127, 0.7672, -0.3567], [-9.3353, -6.987, 0.3546], [-10.0772, 0.7696, -2.7639], [-6.5497, -6.9718, 2.8257], [-7.2889, 0.7541, 6.0302], [-9.3129, 2.36, 0.3441], [-10.1392, 0.6747, 3.4856], [-6.5586, 2.3117, 2.8223], [-7.2783, -5.4426, -0.3819], [-9.337, 5.4236, 0.363], [-10.0471, 3.8108, 3.5497], [-6.5596, 5.411, 2.8309], [-7.3032, -2.3267, -0.3563], [-9.3414, -0.7788, 6.7731], [-10.1033, -2.3464, -2.7414], [-6.5839, 8.489, 2.8406], [-2.7546, -2.2986, 1.9028], [-2.8209, -0.8292, 4.4825], [-5.5209, -2.3163, 1.2887], [-0.0421, -0.7645, 5.1735], [-2.7678, -2.4984, 8.2774], [-2.8142, 8.5095, 4.5256], [-5.5409, -2.3205, 7.686], [0.019, -0.7728, 11.5397], [-2.7539, 0.7849, 1.8962], [-2.8054, 2.422, 4.4536], [-5.5308, 0.7701, 1.2957], [-0.0151, 2.4103, 5.0736], [-2.7302, 0.8486, 8.2043], [-2.7898, -6.9937, 4.4805], [-5.5172, 0.7395, 7.6734], [-0.025, -7.04, 5.0793], [-2.7537, 3.858, 1.8862], [-2.7952, 5.43, 4.4998], [-5.5212, 3.8708, 1.2797], [-0.0243, 5.4869, 5.0893], [-2.7512, 3.8531, 8.2672], [-2.8484, -3.8773, 4.4449], [-5.5236, -5.42, 1.292], [-0.006, -4.0239, 5.0489], [-8.2842, -5.4397, 1.8969], [-8.3486, -3.8283, 4.4795], [-11.0577, -5.4872, 1.2804], [-5.5898, -3.8579, 5.0844], [-8.2735, -2.3701, 1.8898], [-8.3312, -0.7711, 4.4841], [-10.9707, -2.6, 1.3346], [-5.571, -0.7874, 5.0925], [-8.3011, -8.4996, 1.9203], [-8.3279, 2.3261, -1.8942], [-11.0729, 0.7714, -5.0258], [-5.559, 2.3009, -1.2991], [-8.3062, 0.7908, 1.8905], [-8.3404, 2.2665, 4.475], [-11.0495, 0.9398, 1.2332], [-5.5603, 2.3025, 5.0773], [-8.2852, 3.8754, 1.9011], [-8.3123, -3.8843, -1.8948], [-11.0583, 3.9253, 1.3118], [-5.554, 5.4229, 5.0894], [-8.3147, 6.945, 1.9253], [-8.3638, -0.7856, -1.8801], [-11.0729, 6.9301, 1.3389], [-5.5939, -0.7686, -1.2965]]}}}, "along b": {"the hops in one period of r²SCAN's route, each in some orientation and sense": [1, 1], "limiting hop": {"r²SCAN": 1, "PBEsol": 1, "RPBE": 1}, "migration barrier, eV": {"r²SCAN": 0.89, "PBEsol": 0.92, "RPBE": 0.83, "spread": "0.09 eV, or 10% of their mean size"}, "activation energy, with its formation, eV": {"r²SCAN": 3.05, "PBEsol": 3.14, "RPBE": 2.79, "spread": "0.35 eV, or 12% of their mean size"}, "r²SCAN migration volume": 2.0, "rates": {"r²SCAN unstable mode, i THz": 5.0, "r²SCAN Vineyard prefactor from form 1, in the fixed cell, THz": 4.8, "prefactor with thermal expansion, as used, THz": 11.0, "log10 of the passages over one such saddle each way, per second, over the number of defects in the lowest form": {"100 °C": {"r²SCAN": 1.0, "PBEsol": 0.6, "RPBE": 1.8, "spread": 1.2}, "300 °C": {"r²SCAN": 5.2, "PBEsol": 5.0, "RPBE": 5.8, "spread": 0.8}, "400 °C": {"r²SCAN": 6.4, "PBEsol": 6.2, "RPBE": 6.8, "spread": 0.6}}}, "log10 of the defect's own diffusion coefficient at 300 °C, in cm²/s": {"r²SCAN": -10.1, "PBEsol": -10.4, "RPBE": -9.6}, "limiting saddle, in r²SCAN": {"moving atoms": [{"element": "Si", "off the straight line": 0.04, "neighbours": {"Rh": "1 at 2.28, 1 at 2.34, 1 at 2.35, 1 at 2.38", "Si": "1 at 2.36"}, "Bader charge": 0.85, "Bader volume": 11.8}], "structure": {"elements, in order": "Si47Rh48", "positions": [[-3.7818, -0.7705, 0.3847], [-4.5126, -2.3135, 3.5503], [-1.025, -0.7883, 2.8258], [-1.7646, 6.9312, 6.0156], [-3.9219, -0.8377, 6.7319], [-4.5109, 6.9359, 3.5806], [-1.0266, -0.7711, 9.2678], [-1.6719, -0.1857, 6.4264], [-3.7678, 2.3669, 0.3834], [-4.4955, 0.7554, 3.559], [-1.031, 2.3263, 2.8221], [-1.7525, 0.8012, -0.3453], [-3.7611, 2.2366, 6.6976], [-4.5372, -8.4852, 3.582], [-1.0152, 2.3038, 9.2242], [-1.7448, 3.7693, 6.0081], [-3.7577, -3.7553, 6.6844], [-4.4944, 3.8361, 3.5507], [-1.0126, -3.8005, 9.1786], [-1.7567, -5.3031, 6.0107], [-3.7644, 5.3686, 6.7541], [-4.5027, -5.3844, 3.553], [-1.0354, -3.8624, 2.8257], [-7.2918, 3.8672, -0.3621], [-9.3762, -3.8398, 0.3564], [-10.0786, 3.8637, -2.8396], [-6.5627, -3.8637, 2.8209], [-7.3288, -2.3287, 6.0176], [-9.3092, -0.7695, 0.3347], [-10.0658, -2.3103, 3.5341], [-6.5662, -0.77, 2.8048], [-7.2778, 0.777, -0.3706], [-9.3469, -6.9372, 0.3689], [-10.0686, 0.7949, -2.8307], [-6.5575, -6.9431, 2.8324], [-7.3164, 0.7797, 6.0194], [-9.343, 2.3182, 0.3416], [-10.0501, 0.7808, 3.5766], [-6.554, 2.3253, 2.8235], [-7.2934, -5.4025, -0.352], [-9.3535, 5.3963, 0.355], [-10.0586, 3.8618, 3.5415], [-6.5578, 5.3925, 2.8465], [-7.2789, -2.3275, -0.3665], [-9.3425, -0.776, 6.757], [-10.0829, -2.349, -2.8217], [-6.5624, 8.4932, 2.8327], [-2.7554, -2.3333, 1.9025], [-2.8205, -0.7851, 4.4617], [-5.5163, -2.3255, 1.2875], [0.0246, -0.7554, 5.0079], [-2.7963, -2.2521, 8.3211], [-2.7857, 8.5235, 4.5304], [-5.5634, -2.3329, 7.6801], [-0.0142, -0.7703, 11.4746], [-2.7539, 0.794, 1.8938], [-2.8282, 2.2934, 4.442], [-5.5187, 0.7835, 1.2941], [-0.0077, 2.3644, 5.0449], [-2.7633, 0.7383, 8.3347], [-2.7871, -6.9199, 4.5018], [-5.5353, 0.7686, 7.6695], [-0.0197, -6.9414, 5.088], [-2.7495, 3.9909, 1.8719], [-2.7776, 5.3538, 4.4984], [-5.5159, 3.8871, 1.2951], [-0.0204, 5.409, 5.066], [-2.752, 3.7644, 8.2545], [-2.8395, -3.8537, 4.4353], [-5.5199, -5.421, 1.2988], [-0.01, -3.9408, 5.0377], [-8.3034, -5.3881, 1.8922], [-8.3422, -3.8693, 4.4719], [-11.0813, -5.3798, 1.2766], [-5.5834, -3.8459, 5.0851], [-8.2901, -2.3177, 1.8881], [-8.3375, -0.773, 4.4761], [-11.0782, -2.199, 1.3068], [-5.5972, -0.7748, 5.0689], [-8.3009, -8.487, 1.8989], [-8.3139, 2.3134, -1.9015], [-11.0751, 0.7775, -5.0913], [-5.5477, 2.3512, -1.2825], [-8.2908, 0.7829, 1.8922], [-8.334, 2.3346, 4.4787], [-11.0457, 0.7615, 1.3241], [-5.5752, 2.2974, 5.088], [-8.2959, 3.8561, 1.8913], [-8.3125, -3.8596, -1.8942], [-11.0741, 3.8366, 1.2824], [-5.5407, 5.3737, 5.0946], [-8.3145, 6.9327, 1.8997], [-8.3077, -0.781, -1.9003], [-11.0831, 6.9325, 1.2783], [-5.5447, -0.7782, -1.2854]]}}}, "along c": {"the hops in one period of r²SCAN's route, each in some orientation and sense": [3, 3], "limiting hop": {"r²SCAN": 3, "PBEsol": 3, "RPBE": 3}, "energies and rates": "the same as along a", "log10 of the defect's own diffusion coefficient at 300 °C, in cm²/s": {"r²SCAN": -16.0, "PBEsol": -16.7, "RPBE": -15.1}}}, "for reference, copper's vacancy, calculated alike": {"migration barrier, eV": {"r²SCAN": 0.81, "PBEsol": 0.82, "RPBE": 0.69}, "activation energy, with its formation, eV": {"r²SCAN": 1.96, "PBEsol": 2.07, "RPBE": 1.68}}, "run_times": ["r²SCAN relaxation of the crystal, and its stresses in each functional, in our DFT code (8 atoms): 112 s on 16 vCPUs (AMD EPYC).", "r²SCAN relaxation in our DFT code, 2 runs (95 to 96 atoms): 14 to 75 s each on 16 vCPUs (AMD EPYC).", "r²SCAN single point, with a search for lower electronic states, in our DFT code (96 atoms): 958 s on 16 vCPUs (AMD EPYC).", "PBEsol single point, with a search for lower electronic states, in our DFT code, 5 runs (95 to 96 atoms): 13 to 23 s each on one H200.", "RPBE single point, with a search for lower electronic states, in our DFT code, 6 runs (95 to 96 atoms): 13 to 21 s each on one H200.", "r²SCAN vibrations in our DFT code, 5 runs (95 to 96 atoms): 21 to 919 s each on one H200.", "search for forms and paths on a learned potential (95 atoms): 527 s on 16 vCPUs (Intel Xeon).", "r²SCAN single points on proposed structures in our DFT code (95 atoms): 234 s on 16 vCPUs (AMD EPYC).", "r²SCAN relaxation in our DFT code (95 atoms): 10 s on one H200.", "r²SCAN climbing-image elastic band in our DFT code, 3 runs (95 atoms): 519 to 727 s each on 16 vCPUs (AMD EPYC).", "r²SCAN single point, with a search for lower electronic states, in our DFT code, 5 runs (95 atoms): 37 to 59 s each on one H200.", "PBEsol single point, with a search for lower electronic states, in our DFT code (95 atoms): 14 s on one H100."]}